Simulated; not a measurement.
{"formula": "La13Gd3O24", "space_group": "C2", "property": "refractive index and optical absorption", "method": {"name": "r²SCAN by independent particles, moved to HSE06's gap, without excitons, local fields, phonons or spin–orbit coupling", "program": "dft", "known_error": "We have no test on magnets, and in our tests on 54 other crystals with direct gaps over 1.2 eV, it missed the refractive index measured below the gap by 3% on average."}, "notes": ["In a magnet one shift for all transitions is crude, and those within an ion's own shell, which colour many such crystals, are missing. r²SCAN misplaces the f levels of La and Gd, so the transitions from or to them are unreliable.", "The remaining notes are on the crystal's structure and ground state.", "The gap in r²SCAN is typically 20 to 30% too narrow, by our tests.", "r²SCAN can choose the wrong magnetic order, or give one to a crystal that really has none."], "caution": "The crystal's structure or ground state is in some doubt; see the notes after the results.", "structure": {"cell": {"a": 15.914, "b": 11.255, "c": 11.277, "beta": 134.92}, "sites": [["La", "2a", 0, 0, 0], ["La", "2a", 0, 0.4972, 0], ["La", "2b", 0, 0.0515, 0.5], ["La", "4c", 0.0045, 0.7734, 0.7559], ["La", "4c", 0.0058, 0.2796, 0.7512], ["La", "4c", 0.2204, 0.5272, 0.4723], ["La", "4c", 0.2484, 0.2778, 0.7216], ["La", "4c", 0.2492, 0.7745, 0.779], ["Gd", "2b", 0, 0.5575, 0.5], ["Gd", "4c", 0.2199, 0.0256, 0.9707], ["O", "4c", 0.0974, 0.4093, 0.4926], ["O", "4c", 0.1025, 0.6477, 0.2123], ["O", "4c", 0.1031, 0.1473, 0.9883], ["O", "4c", 0.1031, 0.9046, 0.7172], ["O", "4c", 0.1271, 0.1387, 0.4789], ["O", "4c", 0.1279, 0.9152, 0.276], ["O", "4c", 0.1305, 0.6265, 0.7777], ["O", "4c", 0.1327, 0.6741, 0.5146], ["O", "4c", 0.1338, 0.4204, 0.983], ["O", "4c", 0.1382, 0.3761, 0.2618], ["O", "4c", 0.1443, 0.8831, 0.02], ["O", "4c", 0.1459, 0.1674, 0.7699]], "relaxed_in": "r²SCAN", "starting_structure": "a guess, made by putting other elements into another crystal's structure, and relaxing or resizing it with learned potentials"}, "values": {"refractive_index_at_long_wavelengths": 1.95, "electronic_permittivity": 3.79, "refractive_index_at_589_nm": 1.98, "birefringence_at_long_wavelengths": 0.003, "birefringence_at_589_nm": 0.003, "abbe_number": 37, "onset_of_direct_absorption_at_1_per_μm_eV": 5.22, "onset_above_band_gap_eV": 0.19, "onset_of_direct_absorption_at_10_per_μm_eV": 5.7, "direct_absorption_at_589_nm_per_μm": 0, "efficiency_of_an_ideal_solar_cell_0.5_μm_thick_by_direct_absorption_percent": 0.0}, "ground_state": {"method": "r²SCAN", "program": "dft", "energy_above_hull_meV_per_atom": 10, "magnetic_order": "ferrimagnetic", "kind_of_order_is_decided_in_this_method": false}, "notes_on_the_results": {"notes": ["Every transition is moved up by 1.07 eV, which makes the least direct gap 5.10 eV, as in HSE06. The band gap in HSE06 is 5.03 eV, and without phonons nothing is absorbed between the two.", "The transition across r²SCAN's least direct gap, at Γ, is weak: its Kane energy 2|p|²/m is 0.54 eV, as a mean over polarisations. That is summed over the 3 transitions within about 0.03 eV of the lowest. The first transition at that point whose mean Kane energy is 1 eV or more lies 0.13 eV higher.", "The polarisations' onsets lie close together: their spread, from where one reaches 1 per μm to where all do, is 0.06 eV.", "Up to 12 eV, the mean ε₂, smoothed, has peaks of 5.3 at 7.5 eV and 5.7 at 10.5 eV.", "The onsets share the error of HSE06's gap. In our tests on crystals other than halides to which it gave 4 to 6 eV, HSE06 missed 14 measured band gaps by 0.4 eV on average, nearly always too narrow, and 28 edges of absorption by as much, either way.", "The remaining notes are on the crystal's structure and ground state.", "The magnetic order is undecided, since the lowest states are too close to rank with confidence."]}, "run_times": {"this_property": ["HSE06 single point with band energies (40 atoms, 2×2×2 k-mesh, bands at 1 k-point, spin-polarised): 83 s on 32 vCPUs (AMD EPYC).", "r²SCAN single point with independent-particle optics, 2 runs (40 atoms, 72 k-points, spin-polarised): 10 min (1 k-point for the optics, 269 empty bands) and 70 min (333 empty bands) on 16 vCPUs (AMD EPYC).", "Together these used 22 vCPU-hours."]}}